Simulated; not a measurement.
{"series": "Adsorption of the compounds MCl4 on Ru(0001), with a quarter layer of O in hcp hollows (2×2)", "what_changes": "the central atom M", "about": "These values are gathered from the members' own records, and the series may have further members that aren't given here. A pair of members is compared in the methods that have both. The methods disagree on it if two put it in opposite orders, each by more than any stated margin, and it's otherwise too close to tell if one is within that margin. Signs are counted likewise. A percentage is null where the mean size is within the margin. Agreement between methods doesn't show that they're right.", "quantities": [{"quantity": "adsorption energy, in eV", "methods_and_checks": ["Plane-wave PAW DFT, with one adsorbate in a periodic slab's cell. A learned potential proposed the poses, r²SCAN+rVV10 relaxed the best, and the other functionals took its lowest structure, which they relaxed again on metals and left as it was elsewhere, so another form may be lower in them. Each value is for the lowest structure found in which the adsorbate stays whole, counted from the clean slab and the free adsorbate, and is negative for binding. A member that reacted in every start, or in effect in its lowest structure, is missing. Reactions weren't searched for and no barrier was calculated, so a member with no remark on a lower product may be only metastable too. Members can also differ in their cell, as each one's coverage shows, and unlike surfaces in their slab's thickness and in how fully they're ended."], "members": [{"member": "SiCl4", "note": "1.0 per nm²; Cl bonded to the surface's Ru at 2.61 Å; the search also met a lower product of a reaction, at -2.98 eV in r²SCAN+rVV10; its class is unchecked against measurements", "r²SCAN+rVV10": -0.79, "rev-vdW-DF2": -0.62, "vdW-DF2": -0.48}, {"member": "TiCl4", "note": "1.0 per nm²; Ti bonded to the surface's O at 1.71 Å, with 1 Ti–Cl bond much stretched, with 2 Ru–O bonds of the slab opened; the search also met a lower product of a reaction, at -3.48 eV in r²SCAN+rVV10; its class is unchecked against measurements; its own record has a doubt", "r²SCAN+rVV10": -2.87, "rev-vdW-DF2": -2.47, "vdW-DF2": -1.59}, {"member": "GeCl4", "note": "1.0 per nm²; Cl bonded to the surface's Ru at 2.52 Å; the search also met a lower product of a reaction, at -3.42 eV in r²SCAN+rVV10; its class is unchecked against measurements", "r²SCAN+rVV10": -0.92, "rev-vdW-DF2": -0.78, "vdW-DF2": -0.65}, {"member": "ZrCl4", "note": "1.0 per nm²; Zr bonded to the surface's Ru at 2.73 Å; its class is unchecked against measurements", "r²SCAN+rVV10": -2.89, "rev-vdW-DF2": -2.43, "vdW-DF2": -1.7}, {"member": "HfCl4", "note": "1.0 per nm²; Hf bonded to the surface's O at 2.01 Å; its class is unchecked against measurements", "r²SCAN+rVV10": -2.81, "rev-vdW-DF2": -2.34, "vdW-DF2": -1.65}], "agreement": {"margin": 0.05, "all methods": {"on_each_member's_sign": {"agree": 5, "disagree": 0}, "on_each_pair's_order": {"agree": 7, "disagree": 1, "too_close_to_tell": 2}}, "rev-vdW-DF2 against r²SCAN+rVV10": {"on_each_member's_sign": {"agree": 5, "disagree": 0}, "on_each_pair's_order": {"agree": 9, "disagree": 0, "too_close_to_tell": 1}, "mean_difference": 0.328, "mean_absolute_difference_as_percent_of_the_mean_size": 16.0, "mean_absolute_difference_in_changes_between_members_as_percent_of_their_mean_size": 15.4}, "vdW-DF2 against r²SCAN+rVV10": {"on_each_member's_sign": {"agree": 5, "disagree": 0}, "on_each_pair's_order": {"agree": 7, "disagree": 1, "too_close_to_tell": 2}, "mean_difference": 0.842, "mean_absolute_difference_as_percent_of_the_mean_size": 41.0, "mean_absolute_difference_in_changes_between_members_as_percent_of_their_mean_size": 47.2}}}]}